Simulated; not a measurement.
{"material": "P-6m2 MoC(10-10) on Fm-3m PbS(100)", "family": "metals on semiconductors and insulators", "design": {"substrate": "PbS", "film": "MoC", "fit": 1}, "method": "One abrupt interface between two stoichiometric slabs in vacuum, at 0 K, with the film strained to the substrate. Indices are on the axes of each space group's standard setting. Each crystal was relaxed beforehand in r²SCAN+rVV10 in VASP. The learned potential PET-MAD ranked its faces and endings, and with D3 chose the arrangement, and but for magnetic metals and some other magnets set the film's thinning and inner displacements and each slab's far face, which DFT holds as they are. r²SCAN+rVV10 in our DFT code (PAW, 480 eV, dipole correction) relaxed up to 6 Å on each side of the interface, and the same atoms of each slab alone, for up to three pairs of endings. The values are those of the pair with the highest work of separation less the cost of its two cuts, which is the potential's less what the bare slabs gain in DFT. Band edges are those of the unstrained bulk crystals in HSE06, plus any spin–orbit shift, lined up by the atoms' potentials in each slab's middle, and followed to the interface along any field there. The spin–orbit shifts of PbS are HSE06's own, on that build. They're how far the whole zone's edges move, against the mean potential, when the coupling is turned on.", "check_against_measurements": {"summary": "The barriers were compared with published measurements on 249 pairs, whatever face was measured and with a pair's two barriers related by its measured gap, and were 0.45 eV off for electrons and 0.53 for holes (root mean square), with the largest misses on wide gaps. Their differences between two substrates under one metal beat predicting none, though for electrons only narrowly without the gaps of over 5 eV, but those between two metals on one substrate didn't: they were 0.44 eV off against 0.38, though 70% of those measured at 0.2 eV or more had the right sign. The works were compared with those of 62 pairs, mostly from liquid drops on ceramics or glass and then raised by 28% (the median by which the solid metals' calculated surface energies exceed their liquids' measured surface tensions), and were 0.76 J/m² too high on average, most of all on nitrides, SiC and diamond, and their differences were worse than predicting none (1.04 against 0.54 J/m²). The dipole is unchecked. Where two metals' barriers were calculated to differ by 0.65 eV or more, the measured difference was typically a third of that, so a ranking of metals is the calculation's, and may not hold in real contacts. The 25 electron barriers that were calculated at 0.6 eV or less, with 1.5 eV or more for holes, were 0.5 eV too low on average. About a fifth of the library was added after this comparison: most of its magnets, ordered alloys and semimetals, every crystal of over 24 atoms, and those with Pr, Nd or a noble gas. Eleven electron barriers with those metals, seven of them Cr's, were then 0.77 eV off, or 0.43 without Cr on BN, which was 2.2 eV too low. Three more were stopped unfinished.", "properties": {"electron barrier": {"bar": "missed, with an error in a change of substrate of 0.63 eV, against a bar of 0.40 and 1.31 for predicting no change", "least_change_taken_as_resolved": "0.65 eV"}, "hole barrier": {"bar": "missed, with an error in a change of substrate of 0.80 eV, against a bar of 0.40 and 1.71 for predicting no change", "least_change_taken_as_resolved": "0.8 eV"}}, "failed": {"a barrier's change between two metals on one substrate": "an error of 0.44 eV, against a bar of 0.40 and 0.38 for predicting no change", "work of separation": "an error in a change of 1.04 J/m², against a bar of 0.45 and 0.54 for predicting no change"}}, "known_limit": "Against measurements of liquid metals on crystals with a gap, this method's works of separation did worse than predicting no change. They are those of ideal, clean faces, and can be many times the measured ones, above all on diamond, SiC and nitrides. Our DFT code often warns that a k-mesh, which is shifted off Γ, lacks the crystal's symmetry. For 107 bulk crystals with that warning, the HSE06 gaps were within 0.1 eV of VASP's. Its effect on the slabs is untested.", "warnings": ["Nothing tests how far the two crystals would react in time, or whether this interface could be grown. Other faces, endings or oxygen contents can give very different values."], "caution": "Some of these results are doubtful; see the notes after them.", "substrate": {"formula": "PbS", "space_group": "Fm-3m", "lattice_lengths_A": [5.944, 5.944, 5.944], "face": "(100)", "cells_in_the_ending": 1, "outer_planes_before_relaxing": "PbS, PbS at 3.0 Å", "on_the_relaxed_bare_face": "each element's outermost atom lies at a depth of 0.0 Å for Pb and 0.0 Å for S", "hse06_gap_eV": 0.3, "r2scan_rvv10_gap_without_spin_orbit_coupling_eV": 0.59, "spin_orbit_coupling_included": true, "bare_ionisation_energy_eV": 4.4, "bare_electron_affinity_eV": 4.1}, "film": {"formula": "MoC", "space_group": "P-6m2", "lattice_lengths_A": [2.909, 2.909, 2.82], "face": "(10-10)", "cells_in_the_ending": 1, "outer_planes_before_relaxing": "C, Mo at 0.8 Å, C at 2.5 Å", "on_the_relaxed_bare_face": "each element's outermost atom lies at a depth of 0.0 Å for C and 0.6 Å for Mo", "note": "The lattice lengths are the unstrained crystal's, and the bare levels the strained film's.", "bare_work_function_eV": 5.6}, "fit": "9 cells of MoC(10-10) on 4 of PbS(100), with [1-210] along [011], in 70.7 Å² and 154 atoms; the film is strained by −0.6% and −3.7% in the plane and +1.2% along its normal", "values": {"electron_barrier_eV": 0.14, "hole_barrier_eV": 0.16, "work_of_separation_J_per_m2": 1.18, "shortest_distance_across_A": 1.77, "interface_dipole_eV": 1.35}, "standard_errors": {"electron_barrier_eV": 0.2, "hole_barrier_eV": 0.2, "interface_dipole_eV": 0.2}, "definitions": {"electron_barrier_eV": "The substrate's conduction edge less the Fermi level.", "hole_barrier_eV": "The Fermi level less the substrate's valence edge.", "work_of_separation_J_per_m2": "The energy to part the interface into two relaxed slabs, with the film still strained.", "shortest_distance_across_A": "The shortest distance between an atom of the substrate and one of the film.", "interface_dipole_eV": "How far joining raises the film's levels against the substrate's, from where a common vacuum level puts them.", "standard_errors": "Rough allowances for tied endings, a field in a slab, charge in r²SCAN's bands or a semimetal's gap on the k-mesh. They aren't statistical, and leave out the method's own error."}, "search": ["the learned potential PET-MAD, with D3's dispersion, relaxed 32 placings, and has a work of separation of 1.22 J/m² for this one", "PbS ends, before relaxing and in one cell of its face, in PbS, PbS at 3.0 Å", "MoC ends, before relaxing and in one cell of its face, in C, Mo at 0.8 Å, C at 2.5 Å"], "other_endings": [], "bonding": "shortest distance across 1.77 Å (C–S, the film's atom first); contacts within 1.17 times their covalent radii and 0.7 Å of both atoms' shortest: C–S 2.8 per nm² at 1.77 Å, C–Pb 2.8 per nm² at 2.47–2.48 Å, Mo–Pb 2.8 per nm² at 3.31–3.32 Å", "structure": {"cell_A": [[8.407, 0.0, 0.0], [0.0, 8.407, 0.0], [0.0, 0.0, 48.0]], "symbols": "Pb S Pb S Pb S Pb S Pb S Pb S Pb S Pb S Pb S Pb S Pb S Pb S Pb S Pb S Pb S Pb S Pb S Pb S Pb S Pb S Pb S Pb S Pb S Pb S Pb S Pb S Pb S Pb S Pb S Pb S Pb S Pb S Mo C Mo C Mo C Mo C Mo C Mo C Mo C Mo C Mo C Mo C Mo C Mo C Mo C Mo C Mo C Mo C Mo C Mo C Mo C Mo C Mo C Mo C Mo C Mo C Mo C Mo C Mo C Mo C Mo C Mo C Mo C Mo C Mo C Mo C Mo C Mo C Mo C Mo C Mo C Mo C Mo C Mo C Mo C Mo C Mo C", "substrate_atoms": 64, "positions_from_the_learned_potential_A": [[2.11, 2.1, 6.79], [0.01, 0.01, 6.84], [0.0, 8.4, 9.61], [2.11, 2.1, 9.57], [2.1, 2.1, 12.72], [0.0, 0.0, 12.72], [0.0, 0.0, 15.69], [2.1, 2.1, 15.69], [2.1, 2.1, 18.67], [0.0, 0.0, 18.67], [0.0, 0.0, 21.64], [2.1, 2.1, 21.64], [2.07, 2.09, 24.51], [0.0, 0.06, 24.53], [0.0, 8.09, 28.05], [1.79, 2.07, 28.51], [2.11, 6.31, 6.79], [0.01, 4.21, 6.84], [0.0, 4.2, 9.61], [2.11, 6.3, 9.57], [2.1, 6.3, 12.72], [0.0, 4.2, 12.72], [0.0, 4.2, 15.69], [2.1, 6.3, 15.69], [2.1, 6.3, 18.67], [0.0, 4.2, 18.67], [0.0, 4.2, 21.64], [2.1, 6.3, 21.64], [2.14, 6.3, 24.63], [0.01, 4.14, 24.53], [0.01, 4.44, 28.05], [2.31, 6.27, 27.4], [6.31, 2.1, 6.79], [4.21, 0.01, 6.84], [4.21, 8.4, 9.61], [6.31, 2.1, 9.57], [6.3, 2.1, 12.72], [4.2, 0.0, 12.72], [4.2, 0.0, 15.69], [6.3, 2.1, 15.69], [6.3, 2.1, 18.67], [4.2, 0.0, 18.67], [4.2, 0.0, 21.64], [6.3, 2.1, 21.64], [6.34, 2.09, 24.51], [4.21, 8.4, 24.49], [4.22, 8.26, 27.95], [6.64, 2.06, 28.51], [6.31, 6.31, 6.79], [4.21, 4.21, 6.84], [4.21, 4.2, 9.61], [6.31, 6.3, 9.57], [6.3, 6.3, 12.72], [4.2, 4.2, 12.72], [4.2, 4.2, 15.69], [6.3, 6.3, 15.69], [6.3, 6.3, 18.67], [4.2, 4.2, 18.67], [4.2, 4.2, 21.64], [6.3, 6.3, 21.64], [6.27, 6.3, 24.63], [4.21, 4.21, 24.48], [4.22, 4.29, 27.94], [6.12, 6.27, 27.4], [0.02, 0.65, 41.21], [7.02, 7.65, 40.45], [7.02, 0.65, 38.74], [5.62, 7.66, 37.88], [0.02, 0.65, 36.19], [7.03, 7.66, 35.33], [7.03, 0.66, 33.65], [5.63, 7.64, 32.78], [5.61, 0.63, 31.13], [7.04, 7.68, 30.37], [2.82, 0.65, 41.21], [1.42, 7.65, 40.45], [1.42, 0.65, 38.74], [0.02, 7.66, 37.88], [2.82, 0.65, 36.19], [1.42, 7.66, 35.33], [1.42, 0.66, 33.65], [0.02, 7.65, 32.8], [0.02, 0.61, 31.11], [1.4, 7.68, 30.37], [5.62, 0.65, 41.21], [4.22, 7.65, 40.45], [4.22, 0.65, 38.74], [2.82, 7.66, 37.88], [5.62, 0.65, 36.19], [4.22, 7.66, 35.33], [4.22, 0.65, 33.64], [2.82, 7.64, 32.78], [2.83, 0.63, 31.13], [4.22, 7.66, 30.33], [0.02, 6.26, 41.21], [7.02, 4.85, 40.45], [7.02, 6.26, 38.74], [5.62, 4.85, 37.88], [0.02, 6.26, 36.19], [7.03, 4.85, 35.33], [7.02, 6.26, 33.65], [5.63, 4.87, 32.78], [5.64, 6.26, 31.05], [7.04, 4.84, 30.37], [2.82, 6.26, 41.21], [1.42, 4.85, 40.45], [1.42, 6.26, 38.74], [0.02, 4.85, 37.88], [2.82, 6.26, 36.19], [1.42, 4.85, 35.33], [1.42, 6.26, 33.65], [0.02, 4.86, 32.8], [0.02, 6.26, 31.11], [1.4, 4.84, 30.37], [5.62, 6.26, 41.21], [4.22, 4.85, 40.45], [4.22, 6.26, 38.74], [2.82, 4.85, 37.88], [5.62, 6.26, 36.19], [4.22, 4.85, 35.33], [4.22, 6.26, 33.64], [2.82, 4.87, 32.78], [2.81, 6.26, 31.05], [4.22, 4.85, 30.33], [0.02, 3.45, 41.21], [7.02, 2.05, 40.45], [7.02, 3.46, 38.74], [5.62, 2.05, 37.88], [0.02, 3.46, 36.19], [7.03, 2.05, 35.33], [7.02, 3.45, 33.65], [5.63, 2.05, 32.8], [5.61, 3.48, 31.13], [7.0, 2.05, 30.27], [2.82, 3.45, 41.21], [1.42, 2.05, 40.45], [1.42, 3.46, 38.74], [0.02, 2.05, 37.88], [2.82, 3.46, 36.19], [1.42, 2.05, 35.33], [1.42, 3.45, 33.65], [0.02, 2.05, 32.78], [0.02, 3.5, 31.11], [1.44, 2.05, 30.27], [5.62, 3.45, 41.21], [4.22, 2.05, 40.45], [4.22, 3.46, 38.74], [2.82, 2.05, 37.88], [5.62, 3.46, 36.19], [4.22, 2.05, 35.33], [4.22, 3.46, 33.64], [2.81, 2.05, 32.8], [2.82, 3.48, 31.12], [4.22, 2.05, 30.52]], "relaxed_positions_A": [[2.11, 2.1, 6.79], [0.01, 0.01, 6.84], [0.0, 8.4, 9.61], [2.11, 2.1, 9.57], [2.1, 2.1, 12.72], [0.0, 0.0, 12.72], [0.0, 0.0, 15.69], [2.1, 2.1, 15.69], [2.1, 2.1, 18.67], [0.0, 0.0, 18.67], [0.0, 0.0, 21.64], [2.1, 2.1, 21.64], [2.09, 2.1, 24.49], [-0.0, 0.05, 24.65], [0.01, 8.15, 27.78], [1.8, 2.07, 28.38], [2.11, 6.31, 6.79], [0.01, 4.21, 6.84], [0.0, 4.2, 9.61], [2.11, 6.3, 9.57], [2.1, 6.3, 12.72], [0.0, 4.2, 12.72], [0.0, 4.2, 15.69], [2.1, 6.3, 15.69], [2.1, 6.3, 18.67], [0.0, 4.2, 18.67], [0.0, 4.2, 21.64], [2.1, 6.3, 21.64], [2.14, 6.3, 24.58], [0.0, 4.14, 24.63], [0.01, 4.41, 27.8], [2.27, 6.28, 27.39], [6.31, 2.1, 6.79], [4.21, 0.01, 6.84], [4.21, 8.4, 9.61], [6.31, 2.1, 9.57], [6.3, 2.1, 12.72], [4.2, 0.0, 12.72], [4.2, 0.0, 15.69], [6.3, 2.1, 15.69], [6.3, 2.1, 18.67], [4.2, 0.0, 18.67], [4.2, 0.0, 21.64], [6.3, 2.1, 21.64], [6.31, 2.1, 24.49], [4.21, 8.41, 24.52], [4.21, 8.28, 27.84], [6.63, 2.07, 28.38], [6.31, 6.31, 6.79], [4.21, 4.21, 6.84], [4.21, 4.2, 9.61], [6.31, 6.3, 9.57], [6.3, 6.3, 12.72], [4.2, 4.2, 12.72], [4.2, 4.2, 15.69], [6.3, 6.3, 15.69], [6.3, 6.3, 18.67], [4.2, 4.2, 18.67], [4.2, 4.2, 21.64], [6.3, 6.3, 21.64], [6.27, 6.3, 24.58], [4.2, 4.19, 24.52], [4.21, 4.27, 27.83], [6.15, 6.28, 27.38], [0.01, 0.66, 41.08], [7.02, 7.66, 40.32], [7.02, 0.66, 38.61], [5.62, 7.66, 37.75], [0.01, 0.66, 36.06], [7.02, 7.66, 35.2], [7.02, 0.66, 33.52], [5.62, 7.66, 32.66], [5.61, 0.65, 30.98], [7.04, 7.69, 30.31], [2.81, 0.66, 41.08], [1.41, 7.66, 40.32], [1.41, 0.66, 38.61], [0.01, 7.66, 37.75], [2.82, 0.66, 36.06], [1.42, 7.66, 35.2], [1.42, 0.66, 33.52], [0.01, 7.67, 32.68], [0.01, 0.64, 30.97], [1.39, 7.69, 30.31], [5.62, 0.66, 41.08], [4.22, 7.66, 40.32], [4.22, 0.66, 38.61], [2.81, 7.66, 37.75], [5.62, 0.66, 36.06], [4.22, 7.66, 35.2], [4.22, 0.66, 33.52], [2.81, 7.66, 32.66], [2.82, 0.65, 30.98], [4.22, 7.68, 30.24], [0.01, 6.27, 41.08], [7.02, 4.86, 40.32], [7.02, 6.27, 38.61], [5.62, 4.86, 37.75], [0.01, 6.27, 36.06], [7.02, 4.86, 35.2], [7.02, 6.26, 33.53], [5.62, 4.87, 32.66], [5.63, 6.26, 30.94], [7.04, 4.84, 30.31], [2.81, 6.27, 41.08], [1.41, 4.86, 40.32], [1.41, 6.27, 38.61], [0.01, 4.86, 37.75], [2.82, 6.27, 36.06], [1.42, 4.86, 35.2], [1.42, 6.26, 33.53], [0.01, 4.86, 32.68], [0.01, 6.26, 31.02], [1.39, 4.84, 30.31], [5.62, 6.27, 41.08], [4.22, 4.86, 40.32], [4.22, 6.27, 38.61], [2.81, 4.86, 37.75], [5.62, 6.27, 36.06], [4.22, 4.86, 35.2], [4.22, 6.26, 33.51], [2.81, 4.87, 32.66], [2.81, 6.26, 30.94], [4.22, 4.85, 30.24], [0.01, 3.46, 41.08], [7.02, 2.06, 40.32], [7.02, 3.46, 38.61], [5.62, 2.06, 37.75], [0.01, 3.46, 36.06], [7.02, 2.06, 35.2], [7.02, 3.46, 33.52], [5.62, 2.06, 32.67], [5.61, 3.47, 30.98], [6.99, 2.06, 30.11], [2.81, 3.46, 41.08], [1.41, 2.06, 40.32], [1.41, 3.46, 38.61], [0.01, 2.06, 37.75], [2.82, 3.46, 36.06], [1.42, 2.06, 35.2], [1.42, 3.46, 33.52], [0.01, 2.06, 32.65], [0.01, 3.48, 30.97], [1.44, 2.06, 30.11], [5.62, 3.46, 41.08], [4.22, 2.06, 40.32], [4.22, 3.46, 38.61], [2.81, 2.06, 37.75], [5.62, 3.46, 36.06], [4.22, 2.06, 35.2], [4.22, 3.46, 33.52], [2.82, 2.06, 32.67], [2.82, 3.47, 30.98], [4.22, 2.06, 30.34]], "largest_force_eV_per_A": 0.065}, "notes_on_the_results": {"warnings": ["Spin–orbit coupling may close or invert PbS's gap, so its edges may be out by a few tenths of an eV.", "The Fermi level has reached r²SCAN's own valence band, whose carriers hold it back, so the barriers are less sure. The edges are read just behind the relaxed atoms.", "The comparison with measurements had no search of the whole zone, and took every spin–orbit shift from r²SCAN, so it doesn't test how the edges of PbS are found here."]}, "run_times": ["structure search with the learned potential PET-MAD and D3 (154 atoms): 255 s on 16 vCPUs (AMD EPYC).", "r²SCAN+rVV10 potentials and edges of a bulk crystal in our DFT code (2 atoms): 5 s on 16 vCPUs (AMD EPYC).", "HSE06 band edges of a bulk crystal in our DFT code (2 atoms): 8 s on 16 vCPUs (AMD EPYC).", "r²SCAN+rVV10 relaxation of a slab in our DFT code, 3 runs (64 to 154 atoms): 20 to 460 s each on 16 vCPUs (AMD EPYC, Intel Xeon).", "r²SCAN+rVV10 single point of a slab in our DFT code, 3 runs (64 to 154 atoms): 45 to 373 s each on 16 vCPUs (AMD EPYC, Intel Xeon).", "HSE06 band edges of PbS, at listed points and over the zone, in our DFT code (2 atoms): 9 s on 16 vCPUs (AMD EPYC).", "HSE06 band edges of PbS over the zone, without and with spin–orbit coupling, each started from r²SCAN, in our DFT code (2 atoms): 54 s on 16 vCPUs (Intel Xeon)."]}